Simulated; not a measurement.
{"formula": "FrBeF3", "space_group": "Pnma", "property": "relaxed structure and formation energy", "method": {"name": "r²SCAN", "program": "dft", "known_error": "On oxides and halides in our tests, it missed measured formation enthalpies by 0.07 eV per atom and volumes by 1% on average."}, "notes": ["The values with spin–orbit coupling rest on a further run, with no atom moved. All the others leave it out.", "The hull is built from a list of measured and predicted phases of these elements, in the same method. Most of those were relaxed by a learned potential and then loosely by DFT, which in a few left the potential's cell as it was.", "A label such as F1 counts that element's sites, in the structure's order.", "The formation energy is relative to bcc Fr (a calculated form, as the solid has never been made), hcp Be and F₂ molecules.", "Our list of phases has no other structure of this formula, so none was compared.", "Nearly all the compounds of Fr from which the hull is built are copies of like elements' compounds, so a missing competing phase is likelier than usual.", "Francium has no stable isotope, so this crystal is radioactive.", "The gap of a halide in r²SCAN is typically 25 to 35% too narrow, by our tests.", "With spin–orbit coupling a gap in r²SCAN is usually too narrow, so it needn't be nearer the real one than the gap without."], "structure": {"cell": {"a": 4.893, "b": 6.187, "c": 12.737}, "sites": [["Fr", "4c", 0.2352, 0.25, 0.1062], ["Be", "4c", 0.3125, 0.25, 0.8196], ["F", "4c", 0.1274, 0.25, 0.7169], ["F", "8d", 0.2379, 0.5441, 0.3811]], "relaxed_in": "r²SCAN", "before_relaxation": {"source": "a guess, made by putting other elements into another crystal's structure, with its cell estimated from like compounds, by learned potentials and a fit to DFT's volumes", "space_group": "Pnma", "cell": {"a": 4.914, "b": 6.082, "c": 12.729}, "sites": [["Fr", "4c", 0.2435, 0.25, 0.1073], ["Be", "4c", 0.3031, 0.25, 0.8225], ["F", "4c", 0.119, 0.25, 0.7171], ["F", "8d", 0.2463, 0.5382, 0.3852]]}}, "values": {"formation_energy_eV_per_atom": -3.346, "energy_above_hull_meV_per_atom": 2, "band_gap_eV": 7.03, "gap_is_direct": false, "least_direct_gap_eV": 7.14, "density_g_per_cm3": 4.98, "volume_Å3_per_atom": 19.28, "magnetic_order": "none", "formation_energy_with_spin_orbit_eV_per_atom": -3.346, "band_gap_with_spin_orbit_eV": 6.9, "least_direct_gap_with_spin_orbit_eV": 6.93, "dimensions_of_bonding": 3, "is_polar": false, "nearest_neighbours_Å": {"Be–F": 1.52, "Fr–F": 3.04}, "neighbours": {"Fr": "10 F (8 at 3.04 to 3.47 and 2 at 3.95 Å) and 3 Be (1 at 3.67 and 2 at 3.92 Å) [2 more F at 4.22 Å]", "Be": "4 F (2 at 1.52, 1 at 1.59 and 1 at 1.61 Å) [BeF₄ tetrahedron, angles 108 to 114°]", "F1": "2 Be at 1.59 and 1.61 Å (142° apart) and 2 Fr at 3.47 Å", "F2": "1 Be at 1.52 Å and 4 Fr (3 at 3.04 to 3.14 and 1 at 3.95 Å)"}, "shortest_distances_of_other_pairs_Å": {"Be–Be": 3.02}, "lowest_mixture_of_other_formulas": [{"formula": "FrBe2F5", "space_group": "P4_132", "share_of_atoms": 0.533, "formation_energy_eV_per_atom": -3.427, "structure_is_by_analogy": true}, {"formula": "Fr2BeF4", "space_group": "Pnma", "share_of_atoms": 0.467, "formation_energy_eV_per_atom": -3.257, "structure_is_by_analogy": true}], "energy_above_that_mixture_meV_per_atom": 2}, "notes_on_the_results": {"notes": ["DFT reaches this structure both by itself and after a learned potential has taken the relaxation's first steps. No distortion of lower symmetry was looked for, except any that an order of spins or orbitals brings, so the crystal may be unstable against one.", "Through its 4 F, Be shares corners with 2 Be (Be–F–Be 142°). That count leaves out Fr.", "The relaxed crystal is itself among the listed phases, one built by analogy with a form of CsBeF₃.", "No moments survive from a start with parallel spins.", "The band gap is indirect, from a point near k = (0, 0.47, 0) to Γ. The least direct gap lies at Γ. Here k is in the reciprocal axes of the conventional cell."]}, "run_times": {"relaxation_and_ground_state": ["The learned potential PET-MAD, first guess at the structure, which DFT may not use (20 atoms): 19 s on 4 vCPUs (AMD EPYC).", "r²SCAN single point, 4 runs (20 atoms): from 15 s (18 k-points) to 58 s (24 k-points, spin-polarised) on 4 vCPUs (Intel Xeon), summing to 2.9 min.", "r²SCAN relaxation (20 atoms, 24 k-points, 12 steps): 60 s on 16 vCPUs (Intel Xeon).", "r²SCAN relaxation (20 atoms, 18 k-points, 5 steps): 79 s on 4 vCPUs (Intel Xeon).", "r²SCAN single point with band energies (20 atoms, 24 k-points, bands at 58 k-points): 26 s on 16 vCPUs (Intel Xeon).", "r²SCAN single point with band energies, 2 runs (20 atoms, 24 k-points): 19 s (bands at 7 k-points) and 24 s (bands at 15 k-points) on 4 vCPUs (Intel Xeon).", "r²SCAN+SOC single point with band energies, 2 runs (20 atoms, 18 k-points): 46 s (bands at 12 k-points) and 17 min (with a search for the band edges over many further k-points) on 16 vCPUs.", "Together these used 5.4 vCPU-hours."]}}